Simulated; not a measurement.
{"material": "Pcca BiGaO₃(001) on I-43d Bi₄Ge₃O₁₂(100)", "family": "junctions of semiconductors and insulators", "design": {"substrate": "Bi4Ge3O12", "film": "BiGaO3", "fit": 1}, "method": "One abrupt interface between two stoichiometric slabs in vacuum, at 0 K, with the film strained to the substrate. Indices are on the axes of each space group's standard setting. Each crystal was relaxed beforehand in r²SCAN+rVV10 in VASP. The learned potential PET-MAD ranked its faces and endings, and with D3 chose the arrangement, and but for magnetic metals and some other magnets set the film's thinning and inner displacements and each slab's far face, which DFT holds as they are. r²SCAN+rVV10 in our DFT code (PAW, 480 eV, dipole correction) relaxed up to 6 Å on each side of the interface, and the same atoms of each slab alone, for up to three pairs of endings. The values are those of the pair with the highest work of separation less the cost of its two cuts, which is the potential's less what the bare slabs gain in DFT. Band edges are those of the unstrained bulk crystals in HSE06, plus any spin–orbit shift from r²SCAN in VASP, lined up by the atoms' potentials in each slab's middle, and followed to the interface along any field there.", "check_against_measurements": {"summary": "The valence offsets were compared with published measurements on 103 pairs, whatever face was measured, and the conduction offsets on 40, many of them derived from measured gaps. They were 0.91 and 0.93 eV off (root mean square). Half of the valence offsets were within 0.38 eV, but 19 missed by over 1 eV, and the worst by 3.9 eV. Sorted afterwards, those with a face that is said to be made neutral by a partly filled plane, or with a warning of a field, did no better than predicting no change, and those with a gap of over 6 eV were about 1.2 eV off. The work and the dipole are unchecked. About a fifth of the library was added after this comparison: most of its magnets, ordered alloys and semimetals, every crystal of over 24 atoms, and those with Pr, Nd or a noble gas.", "properties": {"valence offset": {"bar": "missed, with a mean error in a change of 0.92 eV, against a bar of 0.35 and 1.76 for predicting no change", "least_change_taken_as_resolved": "0.95 eV"}, "conduction offset": {"bar": "missed, with a mean error in a change of 0.70 eV, against a bar of 0.35 and 1.42 for predicting no change", "least_change_taken_as_resolved": "0.95 eV"}}}, "warnings": ["Only those faces of Bi₄Ge₃O₁₂ that have small cells were tried, so it may have one of lower energy.", "Nothing tests how far the two crystals would react in time, or whether this interface could be grown. Other faces, endings or oxygen contents can give very different values."], "caution": "Some of these results are doubtful; see the notes after them.", "substrate": {"formula": "Bi4Ge3O12", "space_group": "I-43d", "lattice_lengths_A": [10.468, 10.468, 10.468], "face": "(100)", "cells_in_the_ending": 1, "outer_planes_before_relaxing": "O, Ge at 1.3 Å, O₂ at 1.7 Å, Bi₂O₂ at 2.1 Å (the cut goes through a plane of GeO₄, and leaves it partly filled, with O)", "on_the_relaxed_bare_face": "each element's outermost atom lies at a depth of 0.0 Å for O, 1.1 Å for Ge and 1.5 Å for Bi", "r2scan_rvv10_gap_without_spin_orbit_coupling_eV": 4.15, "spin_orbit_coupling_included": true, "bare_ionisation_energy_eV": 7.92}, "film": {"formula": "BiGaO3", "space_group": "Pcca", "lattice_lengths_A": [5.413, 5.143, 9.878], "face": "(001)", "cells_in_the_ending": 1, "outer_planes_before_relaxing": "O, BiGa at 1.2 Å, O₂ at 2.0 Å, O₂ at 3.0 Å (the cut goes through a plane of O₂, and leaves it partly filled, with O)", "on_the_relaxed_bare_face": "each element's outermost atom lies at a depth of 0.0 Å for O, 1.0 Å for Bi and 1.4 Å for Ga", "note": "The lattice lengths are the unstrained crystal's, and the bare levels the strained film's.", "r2scan_rvv10_gap_without_spin_orbit_coupling_eV": 2.34, "spin_orbit_coupling_included": true, "bare_ionisation_energy_eV": 7.01}, "fit": "4 cells of BiGaO₃(001) on 1 of Bi₄Ge₃O₁₂(100), with [100] along [001], in 109.6 Å² and 293 atoms; the film is strained by +1.8% and −3.3% in the plane and +0.5% along its normal", "values": {"valence_offset_eV": 0.44, "work_of_separation_J_per_m2": 1.13, "shortest_distance_across_A": 1.79, "interface_dipole_eV": -0.48, "alignment": "straddling (type I), with the lower conduction edge in BiGaO₃ and the higher valence edge in BiGaO₃"}, "standard_errors": {}, "definitions": {"valence_offset_eV": "The film's valence edge less the substrate's.", "work_of_separation_J_per_m2": "The energy to part the interface into two relaxed slabs, with the film still strained.", "shortest_distance_across_A": "The shortest distance between an atom of the substrate and one of the film.", "interface_dipole_eV": "How far joining raises the film's levels against the substrate's, from where a common vacuum level puts them."}, "search": ["the learned potential PET-MAD, with D3's dispersion, relaxed 64 placings, and has a work of separation of 1.09 J/m² for this one", "Bi₄Ge₃O₁₂ ends, before relaxing and in one cell of its face, in O, Ge at 1.3 Å, O₂ at 1.7 Å, Bi₂O₂ at 2.1 Å (the cut goes through a plane of GeO₄, and leaves it partly filled, with O)", "BiGaO₃ ends, before relaxing and in one cell of its face, in O, BiGa at 1.2 Å, O₂ at 2.0 Å, O₂ at 3.0 Å (the cut goes through a plane of O₂, and leaves it partly filled, with O)"], "bonding": "shortest distance across 1.79 Å (O–Ge, the film's atom first); contacts within 1.17 times their covalent radii and 0.7 Å of both atoms' shortest: O–Ge 0.9 per nm² at 1.79 Å, Ga–O 2.7 per nm² at 1.99–2.05 Å, O–Bi 2.7 per nm² at 2.16–2.28 Å, Bi–O 0.9 per nm² at 2.32 Å, Bi–Bi 0.9 per nm² at 3.42 Å", "structure": {"cell_A": [[10.468, 0.0, 0.0], [0.0, 10.468, 0.0], [0.0, 0.0, 53.76]], "symbols": "O Ge O O O O Bi Bi Ge O O O Bi Bi O O O O Ge Ge O O O O Bi Bi Ge O O O O Bi Bi O O O O Ge Ge O O O O Bi Bi Ge O O O O Bi Bi O O O O Ge Ge O O O O Bi Bi Ge O O O O Bi Bi O O O O Ge Ge O O O O Bi Bi Ge O O O O Bi Bi O O O O Ge Ge O O O O Bi Bi Ge O O O O Bi Bi O O O O Ge Ge O O O O Bi Bi Ge O O O Bi Bi O O O O Ge O O Ga Bi O O O O Bi Ga O O Ga Bi O O O O Bi Ga O O Ga Bi O O O O Bi Ga O O Ga Bi O O O O Bi Ga O O Ga Bi O O O O Bi Ga O O Ga Bi O O O O Bi Ga O O Ga Bi O O O O Bi Ga O O Ga Bi O O O O Bi Ga O O Ga Bi O O O O Bi Ga O O Ga Bi O O O O Bi Ga O O Ga Bi O O O O Bi Ga O O Ga Bi O O O O Bi Ga O O Ga Bi O O O O Bi Ga O O Ga Bi O O O O Bi Ga O O Ga Bi O O O O Bi Ga O O Ga Bi O O O O Bi Ga O", "substrate_atoms": 133, "positions_from_the_learned_potential_A": [[9.67, 2.54, 6.91], [9.35, 2.39, 8.5], [1.53, 1.19, 9.5], [3.26, 8.94, 9.06], [7.12, 9.29, 9.97], [8.3, 1.27, 9.3], [9.12, 9.41, 9.54], [6.04, 0.76, 9.55], [2.52, 10.26, 9.93], [10.04, 3.36, 9.8], [5.94, 2.96, 9.88], [9.26, 7.38, 10.19], [1.59, 3.17, 10.47], [3.13, 7.12, 10.54], [4.11, 5.18, 10.27], [1.28, 5.75, 10.53], [1.41, 9.27, 10.9], [3.94, 0.55, 10.75], [10.34, 6.53, 11.23], [5.18, 4.01, 11.01], [9.27, 10.02, 11.58], [6.51, 0.93, 11.67], [9.12, 5.56, 12.07], [6.5, 4.78, 11.93], [7.01, 6.95, 12.04], [8.54, 3.48, 12.03], [7.82, 0.04, 12.45], [0.58, 7.41, 12.6], [4.26, 3.14, 12.29], [0.4, 3.26, 12.39], [4.77, 7.24, 12.39], [4.32, 0.97, 12.84], [0.82, 9.57, 12.92], [2.17, 1.36, 12.91], [2.98, 9.21, 13.17], [7.2, 9.11, 13.32], [8.5, 1.34, 13.42], [3.91, 7.88, 13.79], [1.31, 2.62, 13.77], [7.11, 6.54, 14.17], [8.59, 3.93, 14.17], [2.21, 3.93, 14.51], [3.02, 6.54, 14.51], [4.36, 4.36, 14.65], [0.88, 6.11, 14.65], [7.85, 5.23, 15.08], [4.83, 8.59, 15.08], [0.4, 1.87, 15.08], [0.74, 8.25, 15.08], [4.49, 2.21, 15.08], [6.97, 8.73, 15.51], [8.73, 1.74, 15.51], [9.16, 10.07, 15.64], [6.54, 0.4, 15.64], [6.54, 4.49, 15.98], [9.16, 5.98, 15.98], [5.23, 1.31, 16.39], [0.0, 9.16, 16.39], [3.93, 4.49, 16.79], [1.31, 5.98, 16.79], [3.93, 0.4, 17.13], [1.31, 10.07, 17.13], [1.74, 1.74, 17.26], [3.49, 8.73, 17.26], [2.62, 5.23, 17.7], [5.98, 2.21, 17.7], [9.73, 8.25, 17.7], [5.64, 8.59, 17.7], [10.07, 1.87, 17.7], [9.59, 6.11, 18.13], [6.11, 4.36, 18.13], [7.45, 6.54, 18.26], [8.25, 3.93, 18.26], [1.87, 3.93, 18.6], [3.36, 6.54, 18.6], [9.16, 2.62, 19.0], [6.54, 7.85, 19.0], [1.87, 1.31, 19.41], [3.36, 9.16, 19.41], [7.45, 9.16, 19.75], [8.25, 1.31, 19.75], [9.59, 9.59, 19.88], [6.11, 0.88, 19.88], [2.62, 10.47, 20.31], [10.07, 3.36, 20.31], [5.64, 7.11, 20.31], [5.98, 3.02, 20.31], [9.73, 7.45, 20.31], [1.74, 3.49, 20.74], [3.49, 6.97, 20.74], [3.93, 4.83, 20.88], [1.31, 5.64, 20.88], [1.25, 9.75, 21.13], [3.92, 0.75, 21.19], [10.47, 6.55, 21.63], [5.22, 3.89, 21.63], [9.13, 9.68, 22.06], [6.57, 0.82, 22.02], [9.19, 5.65, 22.42], [6.52, 4.72, 22.43], [7.02, 6.87, 22.64], [8.75, 3.48, 22.4], [7.8, 0.05, 23.04], [0.7, 7.47, 22.94], [4.44, 3.01, 22.93], [0.47, 3.54, 22.92], [4.83, 6.89, 23.19], [4.39, 0.87, 23.27], [0.76, 9.65, 23.21], [2.21, 1.36, 23.46], [3.06, 9.15, 23.14], [6.95, 8.97, 23.52], [9.08, 1.38, 23.42], [3.86, 8.01, 24.17], [1.44, 2.76, 24.17], [7.08, 6.3, 24.88], [8.34, 3.71, 24.65], [2.43, 4.09, 24.79], [2.95, 6.66, 24.92], [4.39, 4.97, 24.9], [0.79, 5.96, 25.09], [7.79, 4.97, 25.77], [4.62, 8.88, 25.47], [0.54, 2.31, 25.57], [0.92, 7.99, 25.93], [6.7, 9.26, 25.71], [8.94, 1.68, 25.53], [9.4, 9.88, 25.13], [6.98, 0.67, 24.69], [6.67, 4.27, 26.94], [9.26, 5.45, 26.63], [10.29, 9.2, 26.45], [9.12, 8.85, 27.72], [8.78, 9.19, 46.85], [7.83, 9.9, 45.49], [9.89, 2.47, 45.87], [7.94, 1.23, 45.21], [6.36, 8.94, 44.88], [9.0, 8.95, 44.22], [0.08, 1.26, 43.73], [7.2, 2.24, 43.4], [9.92, 10.12, 43.09], [8.46, 0.24, 42.06], [5.86, 9.23, 41.99], [7.19, 9.99, 40.91], [9.8, 2.14, 40.69], [6.37, 0.93, 40.03], [7.99, 8.59, 40.03], [0.14, 8.59, 39.05], [8.99, 0.93, 39.05], [7.18, 2.14, 38.39], [9.8, 10.0, 38.17], [8.5, 9.27, 37.05], [5.88, 0.26, 37.05], [7.19, 10.0, 35.94], [9.8, 2.15, 35.73], [7.99, 0.95, 35.07], [6.38, 8.59, 35.06], [9.0, 8.58, 34.08], [0.14, 0.95, 34.07], [7.19, 2.15, 33.42], [9.81, 10.0, 33.2], [8.47, 0.33, 32.18], [5.91, 9.28, 32.09], [7.34, 9.93, 30.99], [9.76, 2.23, 30.72], [6.2, 0.55, 29.94], [8.07, 8.32, 30.33], [0.69, 8.61, 29.56], [8.79, 0.65, 29.51], [7.07, 1.93, 28.36], [10.13, 10.0, 28.98], [5.89, 0.25, 27.31], [3.54, 9.19, 46.85], [2.59, 9.9, 45.49], [4.66, 2.47, 45.87], [2.71, 1.23, 45.21], [1.13, 8.94, 44.88], [3.77, 8.95, 44.22], [5.31, 1.26, 43.73], [1.97, 2.24, 43.4], [4.68, 10.12, 43.09], [3.22, 0.24, 42.06], [0.63, 9.23, 41.99], [1.95, 9.99, 40.91], [4.57, 2.14, 40.69], [1.14, 0.93, 40.03], [2.76, 8.59, 40.03], [5.37, 8.59, 39.05], [3.76, 0.93, 39.05], [1.95, 2.14, 38.39], [4.57, 10.0, 38.17], [3.27, 9.27, 37.05], [0.64, 0.26, 37.05], [1.95, 10.0, 35.94], [4.57, 2.15, 35.73], [2.76, 0.95, 35.07], [1.15, 8.59, 35.06], [3.77, 8.58, 34.08], [5.37, 0.95, 34.07], [1.95, 2.15, 33.42], [4.57, 10.0, 33.2], [3.24, 0.3, 32.08], [0.67, 9.31, 32.14], [2.02, 9.8, 30.88], [4.42, 2.0, 30.75], [0.99, 0.74, 29.94], [2.95, 8.19, 30.81], [5.28, 8.24, 29.01], [3.51, 0.48, 29.31], [1.85, 1.9, 28.32], [5.01, 10.02, 28.75], [0.58, 0.06, 27.38], [8.78, 3.95, 46.85], [7.83, 4.66, 45.49], [9.89, 7.7, 45.87], [7.94, 6.47, 45.21], [6.36, 3.71, 44.88], [9.0, 3.72, 44.22], [0.08, 6.49, 43.73], [7.2, 7.47, 43.4], [9.92, 4.89, 43.09], [8.46, 5.48, 42.06], [5.86, 4.0, 41.99], [7.19, 4.76, 40.91], [9.8, 7.38, 40.69], [6.37, 6.16, 40.03], [7.99, 3.35, 40.03], [0.14, 3.35, 39.05], [8.99, 6.16, 39.05], [7.18, 7.37, 38.39], [9.8, 4.76, 38.17], [8.5, 4.03, 37.05], [5.88, 5.49, 37.05], [7.19, 4.76, 35.94], [9.8, 7.38, 35.73], [7.99, 6.18, 35.07], [6.38, 3.35, 35.06], [9.0, 3.35, 34.08], [0.14, 6.18, 34.07], [7.19, 7.38, 33.42], [9.81, 4.76, 33.2], [8.43, 5.44, 32.1], [5.77, 4.05, 32.0], [7.22, 4.64, 30.99], [10.24, 7.18, 30.8], [6.51, 5.61, 29.56], [7.81, 3.06, 30.26], [10.44, 3.18, 28.79], [9.22, 6.1, 29.23], [7.59, 7.29, 28.48], [10.35, 4.98, 28.23], [4.21, 5.46, 27.01], [3.54, 3.95, 46.85], [2.59, 4.66, 45.49], [4.66, 7.7, 45.87], [2.71, 6.47, 45.21], [1.13, 3.71, 44.88], [3.77, 3.72, 44.22], [5.31, 6.49, 43.73], [1.97, 7.47, 43.4], [4.68, 4.89, 43.09], [3.22, 5.48, 42.06], [0.63, 4.0, 41.99], [1.95, 4.76, 40.91], [4.57, 7.38, 40.69], [1.14, 6.16, 40.03], [2.76, 3.35, 40.03], [5.37, 3.35, 39.05], [3.76, 6.16, 39.05], [1.95, 7.37, 38.39], [4.57, 4.76, 38.17], [3.27, 4.03, 37.05], [0.64, 5.49, 37.05], [1.95, 4.76, 35.94], [4.57, 7.38, 35.73], [2.76, 6.18, 35.07], [1.15, 3.35, 35.06], [3.77, 3.35, 34.08], [5.37, 6.18, 34.07], [1.95, 7.38, 33.42], [4.57, 4.76, 33.2], [3.22, 5.49, 32.15], [0.63, 4.16, 31.99], [2.11, 4.69, 30.9], [4.75, 7.18, 30.88], [1.23, 5.8, 29.69], [2.57, 3.03, 30.19], [5.19, 2.95, 28.86], [3.88, 5.62, 29.52], [2.7, 6.76, 28.11], [5.28, 4.75, 28.36], [1.35, 5.37, 27.14]], "relaxed_positions_A": [[9.67, 2.54, 6.91], [9.35, 2.39, 8.5], [1.53, 1.19, 9.5], [3.26, 8.94, 9.06], [7.12, 9.29, 9.97], [8.3, 1.27, 9.3], [9.12, 9.41, 9.54], [6.04, 0.76, 9.55], [2.52, 10.26, 9.93], [10.04, 3.36, 9.8], [5.94, 2.96, 9.88], [9.26, 7.38, 10.19], [1.59, 3.17, 10.47], [3.13, 7.12, 10.54], [4.11, 5.18, 10.27], [1.28, 5.75, 10.53], [1.41, 9.27, 10.9], [3.94, 0.55, 10.75], [10.34, 6.53, 11.23], [5.18, 4.01, 11.01], [9.27, 10.02, 11.58], [6.51, 0.93, 11.67], [9.12, 5.56, 12.07], [6.5, 4.78, 11.93], [7.01, 6.95, 12.04], [8.54, 3.48, 12.03], [7.82, 0.04, 12.45], [0.58, 7.41, 12.6], [4.26, 3.14, 12.29], [0.4, 3.26, 12.39], [4.77, 7.24, 12.39], [4.32, 0.97, 12.84], [0.82, 9.57, 12.92], [2.17, 1.36, 12.91], [2.98, 9.21, 13.17], [7.2, 9.11, 13.32], [8.5, 1.34, 13.42], [3.91, 7.88, 13.79], [1.31, 2.62, 13.77], [7.11, 6.54, 14.17], [8.59, 3.93, 14.17], [2.21, 3.93, 14.51], [3.02, 6.54, 14.51], [4.36, 4.36, 14.65], [0.88, 6.11, 14.65], [7.85, 5.23, 15.08], [4.83, 8.59, 15.08], [0.4, 1.87, 15.08], [0.74, 8.25, 15.08], [4.49, 2.21, 15.08], [6.97, 8.73, 15.51], [8.73, 1.74, 15.51], [9.16, 10.07, 15.64], [6.54, 0.4, 15.64], [6.54, 4.49, 15.98], [9.16, 5.98, 15.98], [5.23, 1.31, 16.39], [0.0, 9.16, 16.39], [3.93, 4.49, 16.79], [1.31, 5.98, 16.79], [3.93, 0.4, 17.13], [1.31, 10.07, 17.13], [1.74, 1.74, 17.26], [3.49, 8.73, 17.26], [2.62, 5.23, 17.7], [5.98, 2.21, 17.7], [9.73, 8.25, 17.7], [5.64, 8.59, 17.7], [10.07, 1.87, 17.7], [9.59, 6.11, 18.13], [6.11, 4.36, 18.13], [7.45, 6.54, 18.26], [8.25, 3.93, 18.26], [1.87, 3.93, 18.6], [3.36, 6.54, 18.6], [9.16, 2.62, 19.0], [6.54, 7.85, 19.0], [1.87, 1.31, 19.41], [3.36, 9.16, 19.41], [7.45, 9.16, 19.75], [8.25, 1.31, 19.75], [9.59, 9.59, 19.88], [6.11, 0.88, 19.88], [2.62, 10.47, 20.31], [10.07, 3.36, 20.31], [5.64, 7.11, 20.31], [5.98, 3.02, 20.31], [9.73, 7.45, 20.31], [1.74, 3.49, 20.74], [3.49, 6.97, 20.74], [3.93, 4.83, 20.88], [1.31, 5.64, 20.88], [1.25, 9.75, 21.13], [3.93, 0.76, 21.19], [10.47, 6.55, 21.63], [5.22, 3.89, 21.63], [9.12, 9.66, 22.06], [6.56, 0.84, 22.01], [9.19, 5.64, 22.42], [6.52, 4.73, 22.42], [7.03, 6.88, 22.64], [8.75, 3.48, 22.41], [7.79, 0.05, 23.03], [0.68, 7.48, 22.95], [4.45, 3.0, 22.93], [0.47, 3.55, 22.93], [4.85, 6.88, 23.2], [4.39, 0.87, 23.27], [0.75, 9.64, 23.2], [2.22, 1.35, 23.47], [3.07, 9.13, 23.11], [6.91, 8.98, 23.51], [9.09, 1.36, 23.42], [3.85, 8.01, 24.16], [1.45, 2.76, 24.16], [7.14, 6.32, 24.86], [8.31, 3.67, 24.65], [2.45, 4.07, 24.79], [2.94, 6.65, 24.9], [4.4, 4.99, 24.91], [0.79, 5.94, 25.11], [7.81, 4.97, 25.76], [4.6, 8.9, 25.44], [0.53, 2.33, 25.57], [0.9, 7.96, 25.95], [6.68, 9.27, 25.71], [8.95, 1.67, 25.52], [9.39, 9.85, 25.1], [6.98, 0.67, 24.68], [6.69, 4.31, 26.96], [9.31, 5.42, 26.6], [10.27, 9.18, 26.43], [9.06, 8.88, 27.68], [8.76, 9.19, 46.83], [7.81, 9.9, 45.48], [9.88, 2.47, 45.85], [7.93, 1.24, 45.19], [6.35, 8.94, 44.87], [8.99, 8.95, 44.21], [0.06, 1.26, 43.72], [7.19, 2.24, 43.39], [9.9, 10.12, 43.08], [8.44, 0.24, 42.04], [5.85, 9.23, 41.97], [7.17, 10.0, 40.89], [9.79, 2.15, 40.67], [6.36, 0.93, 40.01], [7.98, 8.59, 40.01], [0.12, 8.59, 39.03], [8.98, 0.93, 39.04], [7.17, 2.14, 38.38], [9.79, 10.0, 38.15], [8.49, 9.27, 37.03], [5.86, 0.26, 37.04], [7.17, 10.0, 35.93], [9.79, 2.15, 35.71], [7.98, 0.95, 35.06], [6.37, 8.59, 35.05], [8.99, 8.58, 34.06], [0.12, 0.95, 34.06], [7.17, 2.15, 33.4], [9.79, 10.0, 33.19], [8.46, 0.31, 32.15], [5.88, 9.28, 32.06], [7.31, 9.93, 30.99], [9.76, 2.22, 30.71], [6.2, 0.56, 29.93], [8.07, 8.33, 30.31], [0.64, 8.57, 29.49], [8.79, 0.67, 29.47], [7.08, 1.95, 28.37], [10.11, 9.99, 28.95], [5.92, 0.25, 27.3], [3.53, 9.19, 46.83], [2.58, 9.9, 45.48], [4.65, 2.47, 45.85], [2.7, 1.24, 45.19], [1.11, 8.94, 44.87], [3.75, 8.95, 44.21], [5.3, 1.26, 43.72], [1.95, 2.24, 43.39], [4.67, 10.12, 43.08], [3.21, 0.24, 42.04], [0.62, 9.23, 41.97], [1.94, 10.0, 40.89], [4.55, 2.15, 40.67], [1.13, 0.93, 40.01], [2.75, 8.59, 40.01], [5.36, 8.59, 39.03], [3.75, 0.93, 39.04], [1.93, 2.14, 38.38], [4.55, 10.0, 38.15], [3.25, 9.27, 37.03], [0.63, 0.26, 37.04], [1.94, 10.0, 35.93], [4.56, 2.15, 35.71], [2.74, 0.95, 35.06], [1.13, 8.59, 35.05], [3.76, 8.58, 34.06], [5.36, 0.95, 34.06], [1.94, 2.15, 33.4], [4.56, 10.0, 33.19], [3.23, 0.3, 32.06], [0.66, 9.31, 32.11], [2.02, 9.81, 30.89], [4.41, 2.02, 30.73], [0.99, 0.71, 29.91], [2.92, 8.19, 30.72], [5.28, 8.25, 29.0], [3.53, 0.51, 29.28], [1.83, 1.89, 28.3], [5.02, 10.03, 28.74], [0.57, 0.04, 27.35], [8.76, 3.95, 46.83], [7.81, 4.67, 45.48], [9.88, 7.7, 45.85], [7.93, 6.47, 45.19], [6.35, 3.71, 44.87], [8.99, 3.72, 44.21], [0.06, 6.49, 43.72], [7.19, 7.47, 43.39], [9.9, 4.89, 43.08], [8.44, 5.48, 42.04], [5.85, 4.0, 41.97], [7.17, 4.76, 40.89], [9.79, 7.38, 40.67], [6.36, 6.16, 40.01], [7.98, 3.36, 40.01], [0.12, 3.35, 39.03], [8.98, 6.16, 39.04], [7.17, 7.38, 38.38], [9.79, 4.76, 38.15], [8.49, 4.03, 37.03], [5.86, 5.49, 37.04], [7.17, 4.76, 35.93], [9.79, 7.38, 35.71], [7.98, 6.18, 35.06], [6.37, 3.35, 35.05], [8.99, 3.35, 34.06], [0.12, 6.18, 34.06], [7.17, 7.38, 33.4], [9.79, 4.76, 33.19], [8.42, 5.45, 32.09], [5.77, 4.06, 31.99], [7.21, 4.64, 30.98], [10.22, 7.18, 30.78], [6.49, 5.64, 29.58], [7.82, 3.07, 30.26], [10.43, 3.16, 28.77], [9.19, 6.09, 29.21], [7.56, 7.29, 28.48], [10.36, 4.98, 28.24], [4.25, 5.53, 27.0], [3.53, 3.95, 46.83], [2.58, 4.67, 45.48], [4.65, 7.7, 45.85], [2.7, 6.47, 45.19], [1.11, 3.71, 44.87], [3.75, 3.72, 44.21], [5.3, 6.49, 43.72], [1.95, 7.47, 43.39], [4.67, 4.89, 43.08], [3.21, 5.48, 42.04], [0.62, 4.0, 41.97], [1.94, 4.76, 40.89], [4.55, 7.38, 40.67], [1.13, 6.16, 40.01], [2.75, 3.36, 40.01], [5.36, 3.35, 39.03], [3.75, 6.16, 39.04], [1.93, 7.38, 38.38], [4.55, 4.76, 38.15], [3.25, 4.03, 37.03], [0.63, 5.49, 37.04], [1.94, 4.76, 35.93], [4.56, 7.38, 35.71], [2.74, 6.18, 35.06], [1.13, 3.35, 35.05], [3.76, 3.35, 34.06], [5.36, 6.18, 34.06], [1.94, 7.38, 33.4], [4.56, 4.76, 33.19], [3.21, 5.49, 32.13], [0.61, 4.17, 31.97], [2.1, 4.69, 30.89], [4.71, 7.19, 30.86], [1.21, 5.79, 29.68], [2.56, 3.03, 30.17], [5.19, 2.98, 28.85], [3.86, 5.64, 29.5], [2.68, 6.79, 28.11], [5.27, 4.78, 28.36], [1.37, 5.36, 27.14]], "largest_force_eV_per_A": 0.071}, "notes_on_the_results": {"warnings": ["Bi₄Ge₃O₁₂'s bare levels, and so the dipole, are those of its partly filled plane, and may be far from a real surface's. So may the line-up, where the crystals hardly bond.", "BiGaO₃'s bare levels, and so the dipole, are those of its partly filled plane, and may be far from a real surface's. So may the line-up, where the crystals hardly bond.", "The joined cell has rearranged, moving an atom of O in Bi₄Ge₃O₁₂ by 1.5 Å and an atom of O in BiGaO₃ by 1.6 Å, and another search could end elsewhere.", "Alone, the slab of Bi₄Ge₃O₁₂ has rearranged, moving an atom of O by 1.5 Å. Its bare levels are that slab's, and the work is measured against it."]}, "run_times": ["structure search with the learned potential PET-MAD and D3 (293 atoms): 1,069 s on 16 vCPUs (Intel Xeon).", "r²SCAN+rVV10 potentials and edges of a bulk crystal in our DFT code, 2 runs (20 to 38 atoms): 7 to 28 s each on 16 vCPUs (AMD EPYC).", "HSE06 band edges of a bulk crystal in our DFT code, 2 runs (20 to 38 atoms): 26 to 45 s each on 60 vCPUs (AMD EPYC).", "r²SCAN+rVV10 relaxation of a slab in our DFT code, 3 runs (133 to 293 atoms): 149 to 1,072 s each on 16 vCPUs (AMD EPYC, Intel Xeon).", "r²SCAN+rVV10 single point of a slab in our DFT code, 3 runs (133 to 293 atoms): 77 to 363 s each on 16 vCPUs (AMD EPYC)."]}